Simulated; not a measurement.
{"formula": "CuMn4InSe8", "space_group": "F-43m", "property": "magnetic ground state among collinear orders", "method": {"name": "r²SCAN", "program": "dft", "known_error": "On metals of V to Ni other than oxides and halides in our tests, it told rightly whether a magnet has a net moment or is an antiferromagnet in 82 of 96, made strong magnets' net moments 14% too large on average, and gave moments to 13 of 22 that have no magnetic order. Its competing phases and elements may have used any of our builds. Put on one zero, their energies agreed within 0.13 meV per atom in nine of ten, but about one magnetic run in fifty ended in another state."}, "notes": ["The moments are spins alone, and a site's is that within a sphere whose radius is about 0.4 of its atom's shortest bond.", "A label such as Se1 counts that element's sites, in the structure's order.", "The polarisation is averaged over about 0.1 eV.", "Moments that are too large can reverse the polarisation's sign, as they do in iron.", "Without a U, r²SCAN can turn an insulating sulfide or selenide with moments into a metal, as r²SCAN did GaV₄S₈ in our tests, though most such metals had no gap in HSE06 either.", "r²SCAN can give a metal moments that are too large, or that the real one lacks, and can choose the wrong order."], "caution": "Some of these results are doubtful; see the notes after them.", "values": {"magnetic_order": "ferromagnetic", "kind_of_order_is_decided_in_this_method": true, "net_moment_μB_per_formula_unit": 15.99, "magnetisation_T": 0.6, "site_moments_μB": {"Cu": -0.17, "In": 0.04, "Mn": 4.0, "Se1": -0.06, "Se2": -0.12}, "spin_polarisation_at_fermi_level_percent": 99, "list_of_orders": [{"order": "parallel spins", "energy_meV_per_magnetic_atom": 0}, {"order": "spins opposed in half of the Mn–Mn pairs at 3.65 Å, none at 3.96 Å and half at 6.59 Å", "energy_meV_per_magnetic_atom": 71}, {"order": "spins opposed in 2/3 of the Mn–Mn pairs at 3.65 Å, 2/3 at 3.96 Å and 2/3 at 6.59 Å", "energy_meV_per_magnetic_atom": 73}, {"order": "spins opposed in 2/3 of the Mn–Mn pairs at 3.65 Å, none at 3.96 Å and 2/3 at 6.59 Å", "energy_meV_per_magnetic_atom": 75}]}, "structure": {"cell": {"a": 10.756}, "sites": [["Cu", "4a", 0, 0, 0], ["In", "4c", 0.25, 0.25, 0.25], ["Mn", "16e", 0.6301, 0.6301, 0.6301], ["Se", "16e", 0.3881, 0.3881, 0.3881], ["Se", "16e", 0.8698, 0.8698, 0.8698]], "relaxed_in": "r²SCAN", "starting_structure": "a guess, made by putting other elements into a known structure and scaling its cell"}, "ground_state": {"method": "r²SCAN", "program": "dft", "energy_above_hull_meV_per_atom": 21}, "notes_on_the_results": {"notes": ["By their coarse meshes of k-points, the list's energies can be several meV off.", "This is the lowest state found from six collinear starts. The list's distances and energies, per Mn, are from rougher runs with fewer k-points, on the structure relaxed from parallel spins. With the two compared states relaxed and with the full k-points, the best other state lies 63 meV per Mn higher. The list leaves out further states, from +127 up.", "The Mn ions lie on a symmetry axis and, by a rough count from the net moment, may have their d level partly filled, and no run started from a Jahn–Teller distortion that alternates from ion to ion. So r²SCAN could have missed a gap that needs such a distortion, or an order of the orbitals or charges.", "It isn't a half-metal: the minority spin has a gap of 0.41 eV, but the Fermi level lies 0.07 eV above it."]}}